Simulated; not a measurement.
{"series": "Single impacts of H at 5 eV on bare faces of the class: oxide, along the normal, aimed at a point 0.1 Å from the highest atom of the first element in the host's formula", "what_changes": "the material or face, and with it the cell", "about": "These values are gathered from the members' own records, and the series may have further members that aren't given here. A pair of members is compared in the methods that have both. The methods disagree on it if two put it in opposite orders, each by more than any stated margin, and it's otherwise too close to tell if one is within that margin. Signs are counted likewise. A percentage is null where the mean size is within the margin. Agreement between methods doesn't show that they're right.", "quantities": [{"quantity": "the share of its energy that the projectile takes away, in %", "methods_and_checks": ["Each value is from one trajectory of a neutral atom into a slab at rest, by Born–Oppenheimer dynamics in VASP in the functional that is named. It hasn't been checked against measurements. The periodic cells are small, which can change what leaves and the damage. Such cells were tested against much larger ones with Ar, on a learned potential. Where either cell lost an atom off its top, both lost as many in about 70%. The counts of broken bonds differed by 28% of their mean. Bonds are judged by distance."], "members": [{"member": "bare MgO(100)", "note": "In r²SCAN: The H is reflected, and keeps 4.37 eV (87.5% of its energy). Nothing else leaves within 79 fs. No bond is left broken or new.", "r²SCAN": 87.5}, {"member": "bare amorphous InGaZnO₄", "note": "In r²SCAN: The H is reflected, and keeps 4.70 eV (93.9% of its energy). Nothing else leaves within 79 fs. No bond is left broken or new.", "r²SCAN": 93.9}, {"member": "bare monoclinic HfO₂(-111)", "note": "In r²SCAN: The H is reflected, and keeps 4.79 eV (95.9% of its energy). Nothing else leaves within 79 fs. No bond is left broken or new. Its own record lists a doubt.", "r²SCAN": 95.9}]}, {"quantity": "the projectile's greatest depth beneath the host's highest atom, in Å", "methods_and_checks": ["Each value is from one trajectory of a neutral atom into a slab at rest, by Born–Oppenheimer dynamics in VASP in the functional that is named. It hasn't been checked against measurements."], "members": [{"member": "bare MgO(100)", "r²SCAN": -1.02}, {"member": "bare amorphous InGaZnO₄", "r²SCAN": 0.01}, {"member": "bare monoclinic HfO₂(-111)", "note": "Its own record lists a doubt.", "r²SCAN": -0.34}]}, {"quantity": "the greatest kinetic energy of any of the slab's atoms, in eV", "methods_and_checks": ["Each value is from one trajectory of a neutral atom into a slab at rest, by Born–Oppenheimer dynamics in VASP in the functional that is named. It hasn't been checked against measurements."], "members": [{"member": "bare MgO(100)", "r²SCAN": 0.61}, {"member": "bare amorphous InGaZnO₄", "r²SCAN": 0.17}, {"member": "bare monoclinic HfO₂(-111)", "note": "Its own record lists a doubt.", "r²SCAN": 0.11}]}, {"quantity": "the potential energy at the step with the greatest force on the projectile, in eV", "methods_and_checks": ["Single points in VASP on structures from one r²SCAN trajectory for each member, counted from the slab at rest and the projectile far away. All the methods share those structures, and what an impact leaves is partly chance, so their agreement doesn't make a jump between members a trend. No such energy has been checked against a measurement."], "members": [{"member": "bare MgO(100)", "r²SCAN": 4.78, "r²SCAN+rVV10": 4.74, "PBEsol": 4.63, "RPBE": 4.94}, {"member": "bare amorphous InGaZnO₄", "r²SCAN": 4.92, "r²SCAN+rVV10": 4.89, "PBEsol": 4.63, "RPBE": 5.11}, {"member": "bare monoclinic HfO₂(-111)", "note": "Its own record lists a doubt.", "r²SCAN": 4.91, "r²SCAN+rVV10": 4.88, "PBEsol": 4.73, "RPBE": 5.12}], "agreement": {"margin": 0.2, "all methods": {"on_each_member's_sign": {"agree": 3, "disagree": 0}, "on_each_pair's_order": {"agree": 0, "disagree": 0, "too_close_to_tell": 3}}, "r²SCAN+rVV10 against r²SCAN": {"on_each_member's_sign": {"agree": 3, "disagree": 0}, "on_each_pair's_order": {"agree": 0, "disagree": 0, "too_close_to_tell": 3}, "mean_difference": -0.0333, "mean_absolute_difference_as_percent_of_the_mean_size": 0.7, "mean_absolute_difference_in_changes_between_members_as_percent_of_their_mean_size": null}, "PBEsol against r²SCAN": {"on_each_member's_sign": {"agree": 3, "disagree": 0}, "on_each_pair's_order": {"agree": 0, "disagree": 0, "too_close_to_tell": 3}, "mean_difference": -0.207, "mean_absolute_difference_as_percent_of_the_mean_size": 4.2, "mean_absolute_difference_in_changes_between_members_as_percent_of_their_mean_size": null}, "RPBE against r²SCAN": {"on_each_member's_sign": {"agree": 3, "disagree": 0}, "on_each_pair's_order": {"agree": 0, "disagree": 0, "too_close_to_tell": 3}, "mean_difference": 0.187, "mean_absolute_difference_as_percent_of_the_mean_size": 3.8, "mean_absolute_difference_in_changes_between_members_as_percent_of_their_mean_size": null}}}]}